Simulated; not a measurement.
{"property": "nucleation of a metal on a surface: a small cluster, flat against heaped", "metal": "Mg", "atoms": 4, "substrate": "bare ZrN(100)", "series": ["Mg clusters on bare ZrN(100), by the number of atoms", "Clusters of 4 atoms on bare ZrN(100), by the metal", "Clusters of 4 Mg atoms, by the substrate"], "slab": "The slab was cut from the bulk crystal, with 4 atomic layers. The lowest 2 are held at the bulk's places. Its cell has 104 atoms. ", "method": "Plane-wave PAW DFT, with a dipole correction, a 3×3 k-mesh and 0.15 eV of Gaussian smearing, from which the energies are extrapolated to none. r²SCAN+rVV10 (cutoff 510 eV) chose the structures. RPBE (510 eV) and PBEsol (510 eV) relaxed those again wherever they give a value, with no wider search. All are on r²SCAN+rVV10's lattice. In the DFT code each final energy had a search for lower electronic states with collinear spins, which doesn't try every magnetic order. There is no spin–orbit, zero-point or thermal term, and no vibrations were calculated. The free atom is in each method's lowest state, which needn't be the real atom's.", "search": "The learned potentials PET-MAD-S v1.6.0 and PET-OMat-S v1.0.0 (with D3) and a third one relaxed 450 random, grown and altered starts, and any that split or came within 4.3 Å of its periodic image was dropped. r²SCAN+rVV10 at 450 eV on a 2×2 k-mesh shifted off Γ began to relax 16 of their low structures, and went on with 5, of which 2 had the full settings. A potential also chose some of the relaxations' steps, but every structure here ends on DFT's own forces (at most 0.06 eV/Å, or 0.08 in the other relaxed methods).", "definitions": "A cluster is heaped if an atom sits on top of others, or stands over 1.2 Å above one and clearly further from the slab, so an upright one counts. Any other is called flat, and can be tilted, puckered or even three-dimensional. Either may be a saddle. One under which a bond of the slab has parted counts apart, as reacted. Reactions, alloying and defects weren't searched for. But for their difference, the energies are of the lower of flat and heaped, and a positive binding is a gain.", "known_errors": "This method missed our own marks against measurements. In r²SCAN+rVV10, dimers' binding on metals had a median error of 47% (0.09 eV; always guessing the measured median gives 34%), too strong in 6 of 14, with the right sign in 10 of 11 changes over 0.1 eV. Lone atoms' binding, nearly all on metals, had a median error of 26% (0.53 eV; always guessing the measured median gives 15%), too strong in 21 of 26, with the right sign in 48 of 62 changes over 0.1 eV. Whether the flat cluster of six is the lower gave the observed wetting in 50 of 59 pairs, and wrongly said 'wets' in 9 and 'does not wet' in 0, while guessing that metals alone are wetted gets 50. No nitride, silica or passivated face was among these. A search of twice the effort from another seed, on 25 random pairs of this sort, ended over 0.1 eV lower for 8 of 129 structures and as much higher for 1 (by at most 1.2 eV, or 11% of that one's binding against free atoms). It found 6 forms that the first hadn't, and missed 3. With a denser mesh (and a metal one layer thicker) or a wider sheet, the binding per atom of 12 clusters of four against free atoms moved by at most 0.09 eV (2%). Heaped less flat moved by at most 0.11 eV (10% of its mean size), but for one case whose new search missed the lowest heap, by 2.0 eV.", "doubts": ["Some of these results are doubtful; see the notes after them."], "energies_eV": {"heaped less flat, for the whole cluster (positive if flat is lower)": {"r²SCAN+rVV10": 1.76, "RPBE": 1.03, "PBEsol": 1.52}, "binding per atom, against lone adatoms": {"r²SCAN+rVV10": 0.45, "RPBE": 0.42, "PBEsol": 0.47}, "binding of the last atom, against a lone adatom": {"r²SCAN+rVV10": 0.87, "RPBE": 0.81, "PBEsol": 0.93}, "energy per atom over the bulk metal": {"r²SCAN+rVV10": 0.08, "RPBE": 0.31, "PBEsol": 0.18}, "binding per atom, against free atoms": {"r²SCAN+rVV10": 1.73, "RPBE": 1.02, "PBEsol": 1.54}, "binding against two clusters, of 2 and 2 atoms": {"r²SCAN+rVV10": 0.89, "RPBE": 0.84, "PBEsol": 1.02}}, "agreement_on_the_sign": {"heaped less flat, for the whole cluster (positive if flat is lower)": "all 3 methods agree", "binding per atom, against lone adatoms": "all 3 methods agree"}, "structures_in_r²SCAN+rVV10": {"surface_cell_ang": [[11.67, 0.0], [0.0, 11.67]], "flat": {"shape": "planar", "raised_atoms": 0, "distances_between_neighbours_ang": [3.09, 3.09, 3.09, 3.09], "each_atom's_nearest_in_the_slab_ang": ["N 2.20", "N 2.20", "N 2.20", "N 2.20"], "heights_over_the_clean_slab's_highest_atom_but_H_ang": [2.12, 2.12, 2.12, 2.12], "largest_move_of_a_slab_atom_but_H_ang": 0.13, "atoms'_Hirshfeld_moments_muB": [-0.1, -0.1, -0.1, -0.1], "moment_of_the_cell_muB": -0.7, "work_function_eV": 3.5, "binding_within_the_cluster_lifted_off_and_frozen_eV": 0.5, "binding_of_that_frozen_cluster_to_the_slab_eV": 6.42, "distance_to_its_periodic_image_ang": 7.4, "atoms_from_its_middle_ang": ["Mg 2.14 0.44 0.00", "Mg -0.44 2.14 0.00", "Mg -2.14 -0.44 0.00", "Mg 0.44 -2.14 0.00"], "nearest_slab_atoms_ang": ["N 2.24 0.45 -2.20", "N 0.45 -2.24 -2.20", "N -2.24 -0.45 -2.20", "N -0.45 2.24 -2.20", "Zr 0.00 0.00 -2.23", "Zr -1.82 -2.73 -2.14", "Zr 2.73 -1.82 -2.14", "Zr 1.82 2.73 -2.14", "Zr -2.73 1.82 -2.14", "Zr 0.91 -4.51 -2.19", "Zr -4.51 -0.91 -2.19", "Zr -0.91 4.51 -2.19", "Zr 4.51 0.91 -2.19"]}, "heaped": {"shape": "three-dimensional", "raised_atoms": 1, "distances_between_neighbours_ang": [2.99, 3.09, 3.14, 3.14, 3.23, 3.23], "each_atom's_nearest_in_the_slab_ang": ["N 2.22", "N 2.22", "Zr 5.01", "Zr 3.12, N 3.41, N 3.42, Zr 3.58"], "heights_over_the_clean_slab's_highest_atom_but_H_ang": [2.16, 2.16, 4.84, 2.86], "largest_move_of_a_slab_atom_but_H_ang": 0.11, "atoms'_Hirshfeld_moments_muB": [0.1, 0.1, 0.0, 0.1], "moment_of_the_cell_muB": 0.5, "work_function_eV": 3.43, "binding_within_the_cluster_lifted_off_and_frozen_eV": 1.7, "binding_of_that_frozen_cluster_to_the_slab_eV": 3.46, "distance_to_its_periodic_image_ang": 8.6, "atoms_from_its_middle_ang": ["Mg 0.18 1.74 -0.84", "Mg -1.54 -0.83 -0.84", "Mg -0.25 0.17 1.84", "Mg 1.61 -1.07 -0.15"], "nearest_slab_atoms_ang": ["N -1.61 -0.87 -3.07", "N 0.18 1.82 -3.07", "Zr 0.67 -0.45 -3.05", "Zr -2.10 1.40 -3.05", "Zr 2.45 2.28 -3.07", "Zr -1.16 -3.14 -3.07", "Zr -3.89 -1.33 -3.07", "Zr -0.27 4.10 -3.08"]}}, "lone_adatom": {"binding_against_the_free_atom_eV": {"r²SCAN+rVV10": 1.28, "RPBE": 0.6, "PBEsol": 1.07}, "in_r²SCAN+rVV10": {"each_atom's_nearest_in_the_slab_ang": ["N 2.18"], "heights_over_the_clean_slab's_highest_atom_but_H_ang": [2.12], "largest_move_of_a_slab_atom_but_H_ang": 0.08, "bader_charge_e": 0.36, "atoms'_Hirshfeld_moments_muB": [0.0], "moment_of_the_cell_muB": 0.0, "work_function_eV": 3.01}}, "free_atom's_unpaired_electrons": {"r²SCAN+rVV10": 0.0, "RPBE": 0.0, "PBEsol": 0.0}, "bulk_metal_cohesive_energy_eV": {"r²SCAN+rVV10": 1.82, "RPBE": 1.33, "PBEsol": 1.72}, "clean_slab_in_r²SCAN+rVV10": {"work_function_eV": 2.29}, "other_runs": "Those of the lone adatom, the clean slab and the other references are in this pair's record of two atoms, and each smaller cluster's in its own.", "notes_on_the_results": {"doubts": ["The program questioned the state or energy of the flat cluster of 3 in r²SCAN+rVV10 (uncompensated_moments), the heaped cluster in r²SCAN+rVV10 (density_in_vacuum), the heaped cluster in RPBE (density_in_vacuum) and the heaped cluster in PBEsol (density_in_vacuum)."]}, "run_times": ["relaxations with a learned potential, and not DFT, 5 runs (108 atoms): 1 to 18 s each on one shared H100.", "search for a cluster's structures on the learned potential PET-MAD-S v1.6.0 (108 atoms): 569 s on 8 vCPUs (AMD EPYC).", "search for a cluster's structures on the learned potential PET-OMat-S v1.0.0 (108 atoms): 352 s on 8 vCPUs (AMD EPYC).", "r²SCAN+rVV10 points of a first look at a cluster, in the DFT code, 5 runs (108 atoms): 11 to 18 s each on one H100.", "r²SCAN+rVV10 points of a first look at a cluster (first steps chosen on PET-OMat-S v1.0.0, corrected to them), in the DFT code, 8 runs (108 atoms): 16 to 28 s each on one H100.", "r²SCAN+rVV10 points of a first look at a cluster (first steps chosen on PET-MAD-S v1.6.0, corrected to them), in the DFT code, 3 runs (108 atoms): 18 to 32 s each on one H100.", "r²SCAN+rVV10 points that relax a cluster (first steps chosen on PET-OMat-S v1.0.0, corrected to them), in the DFT code, 3 runs (108 atoms): 20 to 66 s each on one H100.", "r²SCAN+rVV10 points that relax a cluster, with the search for lower states (first steps chosen on PET-OMat-S v1.0.0, corrected to them), in the DFT code (108 atoms): 116 s on one H100.", "r²SCAN+rVV10 points that relax a cluster, with the search for lower states, in the DFT code (108 atoms): 94 s on one H100.", "RPBE points that relax a cluster, with the search for lower states (first steps chosen on PET-OMat-S v1.0.0, corrected to them), in the DFT code (108 atoms): 50 s on one H100.", "PBEsol points that relax a cluster, with the search for lower states (first steps chosen on PET-OMat-S v1.0.0, corrected to them), in the DFT code (108 atoms): 56 s on one H100.", "r²SCAN+rVV10 single points of a cluster lifted off its slab, with the search for lower states, in the DFT code, 2 runs (4 atoms): 12 s each on one H100.", "RPBE points that relax a cluster, with the search for lower states, in the DFT code (108 atoms): 46 s on one H100.", "PBEsol points that relax a cluster, with the search for lower states, in the DFT code (108 atoms): 39 s on one H100."]}